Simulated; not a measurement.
{"property": "energy of slip along a plane", "host": "SiC", "host_structure": "wurtzite", "slip": "slip by 1/3[2 -1 -1 0] on (0 0 0 1), in the shuffle set", "series": ["The slip by 1/3[2 -1 -1 0] on (0 0 0 1), in the shuffle set in wurtzite crystals", "Slip in wurtzite SiC"], "definition": "It's the generalised stacking-fault energy: the excess over the perfect crystal, for each unit of area, as the crystal above a plane slips on that below. Its highest value is the unstable fault energy, and isn't a dislocation's Peierls barrier. On the straight path the atoms and the cell relax only along the normal. Its second half mirrors its first. On the free path they also relax sideways, at right angles to the vector. No atom relaxes along the vector, and the plane keeps its smallest cell, so a lower route may exist. Where the plane has unlike gaps between its layers of atoms, the curve is for one of them, which the structure shows.", "method": "r²SCAN, with plane waves and PAW, in a leaning periodic cell of 16 atoms with no vacuum, and one slip plane in its 20 Å. The learned potential PET-MAD mapped 121 shifts, up to 1.1 Å to either side of the straight path. Its lowest route gave the free path's starts. The plane waves faded out smoothly about a cutoff of 390 eV, with Gaussian smearing of 0.05 eV, and energies are taken to zero width. It was relaxed on 9×9×1 (generalised) k-points, and its energy is on 15×15×1 (generalised). The DFT code's search for lower electronic states ran on each final structure, and included magnetic ones. HSE06, PBEsol and LDA repeated the highest points as single points on r²SCAN's structures, at 390, 390 and 390 eV. The structures were scaled by 1.000 for PBEsol and 0.994 for LDA, which brings the pure host to that functional's own volume. HSE06 took the coarser mesh, and its energies add r²SCAN's change from that to the finer one. There is no spin–orbit coupling, and no vibration or temperature. Neighbours are listed out to 2.30 Å, or to 1.22 times the nearest one's distance if that is more.", "known_errors": "The energy of slip hasn't been checked against measurements. Cells half as long again moved six curves' tops by 0.3% on average. A search on a wider grid, with about four times the points, found no lower unbroken path for any of 20 curves drawn at random.", "geometry_r2SCAN": {"vector_in_the_printed_cells_ang": [-1.538, 2.663, 0.0], "its_length_ang": 3.075, "gap_between_the_atomic_planes_ang": 1.897}, "straight_path": {"highest_energy_mJ_per_m2": {"r2SCAN": 4259, "HSE06": 4326, "PBEsol": 3851, "LDA": 3977}, "agreement": "The methods agree on the sign. They span 475, or 12% of their mean size.", "its_share_of_the_vector": 0.5, "steepest_slope_r2SCAN_GPa": 44.65, "curve_r2SCAN": {"share_of_the_vector": [0.083, 0.167, 0.25, 0.333, 0.417, 0.5], "energy_mJ_per_m2": [206, 815, 1769, 2897, 3868, 4259], "restoring_stress_GPa": [16.04, 31.14, 42.28, 43.55, 29.3, 0.0], "expansion_along_the_normal_ang": [0.0, 0.0, 0.03, 0.05, 0.08, 0.1], "gap_on_the_mesh_eV": [2.98, 2.83, 2.31, 1.78, 1.33, 1.27], "shortest_distance_across_the_plane_ang": ["Si–C 1.91", "Si–C 1.95", "Si–C 2.03", "Si–C 2.15", "Si–C 2.32", "Si–C 2.48"]}, "at_the_highest_point_r2SCAN": {"on_the_coarser_mesh_mJ_per_m2": 4259, "nearest_inequivalent_atoms": [{"element": "Si", "height_ang": -3.54, "neighbours_ang": "3 C at 1.882, 1 C at 1.904", "bader_charge_e": 2.89}, {"element": "C", "height_ang": -1.64, "neighbours_ang": "3 Si at 1.896, 1 Si at 1.904", "bader_charge_e": -2.83}, {"element": "Si", "height_ang": -0.97, "neighbours_ang": "3 C at 1.896", "bader_charge_e": 2.6}, {"element": "C", "height_ang": 0.97, "neighbours_ang": "3 Si at 1.884", "bader_charge_e": -2.66}, {"element": "Si", "height_ang": 1.6, "neighbours_ang": "3 C at 1.884, 1 C at 1.907", "bader_charge_e": 2.87}, {"element": "C", "height_ang": 3.51, "neighbours_ang": "3 Si at 1.880, 1 Si at 1.907", "bader_charge_e": -2.88}], "cell_ang": [[3.075, 0.0, 0.0], [1.538, 2.663, 0.0], [-0.769, 1.332, 20.288]], "atoms_ang": ["C 3.075 1.776 0.900", "Si 1.538 0.888 1.524", "C 1.538 0.888 3.424", "Si 3.075 1.776 4.047", "C 3.075 1.776 5.947", "Si 1.538 0.888 6.570", "C 1.538 0.888 8.474", "Si 3.075 1.776 9.139", "C 2.307 3.107 11.086", "Si 0.769 2.219 11.714", "C 0.769 2.219 13.621", "Si 2.307 3.107 14.240", "C 2.307 3.107 16.141", "Si 0.769 2.219 16.764", "C 0.769 2.219 18.665", "Si 2.307 3.107 19.288"]}}, "free_path": {"highest_energy_mJ_per_m2": {"r2SCAN": 3973, "HSE06": 4040, "PBEsol": 3573, "LDA": 3690}, "agreement": "The methods agree on the sign. They span 467, or 12% of their mean size.", "its_share_of_the_vector": 0.5, "curve_r2SCAN": {"share_of_the_vector": [0.083, 0.167, 0.25, 0.333, 0.417, 0.5, 0.583, 0.667, 0.75, 0.833, 0.917], "energy_mJ_per_m2": [206, 810, 1742, 2809, 3664, 3973, 3664, 2809, 1742, 810, 206], "restoring_stress_GPa": [15.99, 30.72, 40.83, 40.07, 24.23, 0.0, -24.22, -40.07, -40.83, -30.72, -15.99], "expansion_along_the_normal_ang": [0.0, 0.0, 0.02, 0.03, 0.05, 0.05, 0.05, 0.03, 0.02, 0.0, 0.0], "move_to_the_side_ang": [0.01, 0.04, 0.11, 0.21, 0.35, 0.42, 0.35, 0.21, 0.11, 0.04, 0.01], "gap_on_the_mesh_eV": [2.98, 2.8, 2.25, 1.69, 1.3, 1.37, 1.3, 1.69, 2.25, 2.8, 2.98], "shortest_distance_across_the_plane_ang": ["Si–C 1.91", "Si–C 1.95", "Si–C 2.03", "Si–C 2.15", "Si–C 2.30", "Si–C 2.47", "Si–C 2.30", "Si–C 2.15", "Si–C 2.03", "Si–C 1.95", "Si–C 1.91"]}, "at_the_highest_point_r2SCAN": {"on_the_coarser_mesh_mJ_per_m2": 3973, "nearest_inequivalent_atoms": [{"element": "Si", "height_ang": -3.5, "neighbours_ang": "3 C at 1.882, 1 C at 1.900", "bader_charge_e": 2.89}, {"element": "C", "height_ang": -1.61, "neighbours_ang": "1 Si at 1.855, 1 Si at 1.900, 2 Si at 1.909", "bader_charge_e": -2.84}, {"element": "Si", "height_ang": -0.96, "neighbours_ang": "1 C at 1.855, 2 C at 1.909", "bader_charge_e": 2.63}, {"element": "C", "height_ang": 0.96, "neighbours_ang": "1 Si at 1.868, 2 Si at 1.899", "bader_charge_e": -2.66}, {"element": "Si", "height_ang": 1.6, "neighbours_ang": "1 C at 1.868, 2 C at 1.899, 1 C at 1.904", "bader_charge_e": 2.85}, {"element": "C", "height_ang": 3.5, "neighbours_ang": "3 Si at 1.880, 1 Si at 1.904", "bader_charge_e": -2.89}], "cell_ang": [[3.075, 0.0, 0.0], [1.538, 2.663, 0.0], [-1.136, 1.12, 20.247]], "atoms_ang": ["C 3.083 1.780 0.921", "Si 1.545 0.892 1.546", "C 1.545 0.892 3.445", "Si 3.083 1.780 4.070", "C 3.081 1.779 5.968", "Si 1.541 0.890 6.593", "C 1.476 0.852 8.492", "Si 2.980 1.721 9.141", "C 1.952 2.902 11.052", "Si 0.432 2.025 11.696", "C 0.409 2.012 13.600", "Si 1.948 2.900 14.220", "C 1.948 2.900 16.120", "Si 0.410 2.012 16.745", "C 0.410 2.012 18.644", "Si 1.948 2.900 19.269"]}}, "perfect_crystal_r2SCAN": {"space_group": "P6_3mc (186)", "unstrained_cell_to_which_the_indices_refer": {"a_ang": 3.075, "b_ang": 3.075, "c_ang": 5.048, "alpha": 90.0, "beta": 90.0, "gamma": 120.0}, "bulk_modulus_at_fixed_shape_and_sites_GPa": 227, "unstrained_gap_eV": 2.66, "atoms": [{"element": "C", "neighbours_ang": "3 Si at 1.883, 1 Si at 1.897", "bader_charge_e": -2.9}, {"element": "Si", "neighbours_ang": "3 C at 1.883, 1 C at 1.897", "bader_charge_e": 2.9}]}, "run_times": ["r²SCAN relaxation of the perfect crystal, in the DFT code (4 atoms): 8 s on 8 vCPUs (AMD EPYC).", "a search of paths of slip on the learned potential PET-MAD (12 atoms): 32 s on 16 vCPUs (AMD EPYC).", "r²SCAN single points of the perfect crystal, in the DFT code (16 atoms): 25 s on 8 vCPUs (Intel Xeon).", "r²SCAN relaxations and single points along a slip, in the DFT code, 3 runs (16 atoms): 44 to 260 s each on 16 vCPUs (AMD EPYC, Intel Xeon).", "HSE06 single points on r²SCAN's structures, in the DFT code (16 atoms): 58 s on 16 vCPUs (AMD EPYC).", "PBEsol search for the perfect crystal's volume, in the DFT code (4 atoms): 11 s on 8 vCPUs (Intel Xeon).", "PBEsol single points on r²SCAN's structures, in the DFT code (16 atoms): 50 s on 16 vCPUs (Intel Xeon).", "LDA search for the perfect crystal's volume, in the DFT code (4 atoms): 10 s on 8 vCPUs (Intel Xeon).", "LDA single points on r²SCAN's structures, in the DFT code (16 atoms): 29 s on 16 vCPUs (Intel Xeon)."]}